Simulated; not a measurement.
{"formula": "CuMo6Te6", "space_group": "C2", "property": "orbital make-up of the electronic states", "method": {"name": "r²SCAN+rVV10, with Löwdin's projections of the states", "program": "our DFT code", "known_error": "In our tests on 61 crystals, our DFT code and VASP agreed within 0.05 eV on a centre and 1 point on a share nine times in ten, but another choice of orbitals often changes a share by 10 to 60% of itself, and typically moves a centre by 0.1 eV, or by 0.3 for an early metal's d and 0.7 for a metal's p."}, "notes": ["Our DFT code projects the states on free atoms' orbitals, made orthogonal by Löwdin's method, and our own script averages over energy, so counts and shares are approximate.", "A shell's centre is the mean energy of the middle 80% of its filled states, over all its element's atoms, and its marks are the means around their 10% and 90% points. Its count includes its share of the bonds, so a formally empty shell has one too.", "Energies are from the Fermi level, and states are counted down to −12 eV, or −17 for Mo 4d, Te 5s and Te 5p. A shell may have gaps between its marks, so its centre is a mean and needn't be a level. Weight in a distant band can pull a mark far out, and the centre too.", "Densities of states are of both spins, and are converged to about 5%, except beside narrow peaks and in dips. Those at the Fermi level are averaged over about 0.1 eV, so beside a steep edge they take in its tail.", "The rest of the states lies in shells that aren't named, such as most elements' outer s, or in no orbital, as between the atoms. Most metals' empty p shells aren't projected on, so their neighbours' counts and shares take in part of that weight.", "These states are calculated without spin–orbit coupling, which would split Te 5p."], "caution": "The crystal's structure or ground state is in some doubt; see the notes after the results.", "values": {"filled_shells": {"Cu 3d": {"electrons_per_atom": 9.8, "centre_eV": -2.44, "lower_mark_eV": -3.6, "upper_mark_eV": -1.2}, "Mo 4d": {"electrons_per_atom": 5.2, "centre_eV": -2.31, "lower_mark_eV": -4.9, "upper_mark_eV": -0.6}, "Te 5s": {"electrons_per_atom": 1.8, "centre_eV": -11.17, "lower_mark_eV": -11.9, "upper_mark_eV": -6.5}, "Te 5p": {"electrons_per_atom": 4.3, "centre_eV": -2.82, "lower_mark_eV": -4.9, "upper_mark_eV": -0.6}}, "states_at_the_fermi_level_per_eV_per_atom": 0.31, "mean_states_per_eV_per_atom_in_ranges_from_the_fermi_level": {"−1.5 to 0 eV": 1.02, "−0.3 to 0 eV": 0.58, "0 to 0.3 eV": 0.15, "0 to 1.5 eV": 0.21}, "shares_at_the_fermi_level_percent": {"Te 5p": 48, "Mo 4d": 43, "Cu 3d": 5, "Te 5s": 1, "the rest": 3}, "states_at_the_fermi_level_per_eV_per_atom_of_its_element": {"Cu 3d": 0.22, "Mo 4d": 0.29, "Te 5s": 0.004, "Te 5p": 0.32}}, "structure": {"cell": {"a": 17.346, "b": 4.587, "c": 9.511, "beta": 122.03}, "sites": [["Cu", "2a", 0, 0, 0], ["Mo", "4c", 0.1462, 0.7688, 0.91], ["Mo", "4c", 0.1937, 0.2681, 0.8122], ["Mo", "4c", 0.2025, 0.2676, 0.0968], ["Te", "4c", 0.028, 0.2812, 0.795], ["Te", "4c", 0.1302, 0.7686, 0.6013], ["Te", "4c", 0.154, 0.7561, 0.218]], "relaxed_in": "r²SCAN+rVV10", "starting_structure": "a guess, made by putting other elements into another crystal's structure, and relaxing or resizing it with learned potentials"}, "ground_state": {"method": "r²SCAN+rVV10", "program": "our DFT code", "energy_above_hull_meV_per_atom": 0, "magnetic_order": "none"}, "notes_on_the_results": {"notes": ["Within 1.5 eV of the Fermi level the density of states, per eV and atom and averaged over about 0.1 eV, is highest (1.33) at −1.45 eV. Within 1.5 eV of the Fermi level it is lowest (0.052) at +0.80 eV.", "The remaining notes are on the crystal's structure and ground state.", "Learned potentials relaxed some other structures of this formula and put them higher, and DFT didn't calculate them, so one may still be lower."]}, "run_times": {"this_property": ["Our DFT code, r²SCAN+rVV10 single point with density of states (13 atoms, 9×9×9 k-mesh, 16×16×16 k-mesh for the density of states): 8.0 min on 16 vCPUs (AMD EPYC)."]}}